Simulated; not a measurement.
{"material": "R-3m RbTmO₂(10-14) on P-6m2 GaSe(0001)", "family": "junctions of semiconductors and insulators", "design": {"substrate": "GaSe", "film": "RbTmO2", "fit": 1}, "method": "One abrupt interface between two stoichiometric slabs in vacuum, at 0 K, with the film strained to the substrate. Indices are on the axes of each space group's standard setting. Each crystal was relaxed beforehand in r²SCAN+rVV10 in VASP. The learned potential PET-MAD ranked its faces and endings, and with D3 chose the arrangement, and but for magnetic metals and some other magnets set the film's thinning and inner displacements and each slab's far face, which DFT holds as they are. r²SCAN+rVV10 in our DFT code (PAW, 480 eV, dipole correction) relaxed up to 6 Å on each side of the interface, and the same atoms of each slab alone, for up to three pairs of endings. The values are those of the pair with the highest work of separation less the cost of its two cuts, which is the potential's less what the bare slabs gain in DFT. Band edges are those of the unstrained bulk crystals in HSE06, plus any spin–orbit shift from r²SCAN in VASP, lined up by the atoms' potentials in each slab's middle, and followed to the interface along any field there.", "check_against_measurements": {"summary": "The valence offsets were compared with published measurements on 103 pairs, whatever face was measured, and the conduction offsets on 40, many of them derived from measured gaps. They were 0.91 and 0.93 eV off (root mean square). Half of the valence offsets were within 0.38 eV, but 19 missed by over 1 eV, and the worst by 3.9 eV. Sorted afterwards, those with a face that is said to be made neutral by a partly filled plane, or with a warning of a field, did no better than predicting no change, and those with a gap of over 6 eV were about 1.2 eV off. The work and the dipole are unchecked. About a fifth of the library was added after this comparison: most of its magnets, ordered alloys and semimetals, every crystal of over 24 atoms, and those with Pr, Nd or a noble gas.", "properties": {"valence offset": {"bar": "missed, with a mean error in a change of 0.92 eV, against a bar of 0.35 and 1.76 for predicting no change", "least_change_taken_as_resolved": "0.95 eV"}, "conduction offset": {"bar": "missed, with a mean error in a change of 0.70 eV, against a bar of 0.35 and 1.42 for predicting no change", "least_change_taken_as_resolved": "0.95 eV"}}}, "known_limit": "Where our DFT code holds a lanthanide's 4f shell in the core, it uses pslibrary's PAW files with an added f projector. That projector was set by agreement with VASP, so a repeat in VASP isn't wholly independent.", "warnings": ["The 4f electrons of Tm are held in the core, as for a trivalent atom, by pslibrary's PAW files with an added f projector that was set by agreement with VASP.", "Nothing tests how far the two crystals would react in time, or whether this interface could be grown. Other faces, endings or oxygen contents can give very different values."], "substrate": {"formula": "GaSe", "space_group": "P-6m2", "lattice_lengths_A": [3.76, 3.76, 16.028], "face": "(0001)", "cells_in_the_ending": 1, "outer_planes_before_relaxing": "Se, Ga at 1.2 Å", "on_the_relaxed_bare_face": "each element's outermost atom lies at a depth of 0.0 Å for Se and 1.2 Å for Ga", "hse06_gap_eV": 1.78, "r2scan_rvv10_gap_without_spin_orbit_coupling_eV": 1.39, "spin_orbit_coupling_included": true, "bare_ionisation_energy_eV": 5.44, "bare_electron_affinity_eV": 3.66}, "film": {"formula": "RbTmO2", "space_group": "R-3m", "lattice_lengths_A": [3.403, 3.403, 19.381], "face": "(10-14)", "cells_in_the_ending": 1, "outer_planes_before_relaxing": "RbTmO, O at 0.5 Å, RbTmO at 2.7 Å", "on_the_relaxed_bare_face": "each element's outermost atom lies at a depth of 0.0 Å for Rb, 0.3 Å for O and 0.6 Å for Tm", "note": "The lattice lengths are the unstrained crystal's, and the bare levels the strained film's.", "hse06_gap_eV": 5.12, "r2scan_rvv10_gap_without_spin_orbit_coupling_eV": 4.12, "spin_orbit_coupling_included": true, "bare_ionisation_energy_eV": 4.51, "bare_electron_affinity_eV": -0.6}, "fit": "2 cells of RbTmO₂(10-14) on 4 of GaSe(0001), with [1-210] along [1-100], in 49.0 Å² and 128 atoms; the film is strained by −0.6% and −4.3% in the plane and +1.7% along its normal", "values": {"valence_offset_eV": 0.42, "conduction_offset_eV": 3.75, "work_of_separation_J_per_m2": 0.29, "shortest_distance_across_A": 3.42, "interface_dipole_eV": -0.51, "alignment": "staggered (type II), with the lower conduction edge in GaSe and the higher valence edge in RbTmO₂"}, "standard_errors": {"valence_offset_eV": 0.01, "conduction_offset_eV": 0.01}, "definitions": {"valence_offset_eV": "The film's valence edge less the substrate's.", "conduction_offset_eV": "The film's conduction edge less the substrate's.", "work_of_separation_J_per_m2": "The energy to part the interface into two relaxed slabs, with the film still strained.", "shortest_distance_across_A": "The shortest distance between an atom of the substrate and one of the film.", "interface_dipole_eV": "How far joining raises the film's levels against the substrate's, from where a common vacuum level puts them.", "standard_errors": "Rough allowances for tied endings, a field in a slab, charge in r²SCAN's bands or a semimetal's gap on the k-mesh. They aren't statistical, and leave out the method's own error."}, "search": ["the learned potential PET-MAD, with D3's dispersion, relaxed 32 placings of 2 pairs of endings, and has a work of separation of 0.44 J/m² for this one", "GaSe ends, before relaxing and in one cell of its face, in Se, Ga at 1.2 Å", "RbTmO₂ ends, before relaxing and in one cell of its face, in RbTmO, O at 0.5 Å, RbTmO at 2.7 Å", "the potential has no spin, and was given Y in place of Tm"], "other_endings": ["in the same DFT with GaSe ending in another arrangement of the same planes, which ranks 0.00 J/m² behind: valence offset +0.40 eV, conduction offset +3.73 eV, dipole −0.52 eV and work of separation 0.29 J/m², with a bare ionisation energy of 5.43 eV for GaSe and Rb–Se nearest across (its joined cell's furthest atom, of Rb, moved 0.43 Å)", "another pair of endings ties with the first, in this ranking or in the potential's alone, so its values could have come first"], "bonding": "shortest distance across 3.42 Å (Rb–Se, the film's atom first); contacts within 1.17 times their covalent radii and 0.7 Å of both atoms' shortest: Rb–Se 6.1 per nm² at 3.42–3.64 Å", "structure": {"cell_A": [[0.0, 6.512, 0.0], [-7.52, 0.0, 0.0], [0.0, 0.0, 64.8]], "symbols": "Se Ga Ga Se Se Ga Ga Se Se Ga Ga Se Se Ga Ga Se Se Ga Ga Se Se Ga Ga Se Se Ga Ga Se Se Ga Ga Se Se Ga Ga Se Se Ga Ga Se Se Ga Ga Se Se Ga Ga Se Se Ga Ga Se Se Ga Ga Se Se Ga Ga Se Se Ga Ga Se O Rb Tm O O Rb Tm O O Rb Tm O O Rb Tm O O Rb Tm O O Rb Tm O O Rb Tm O O Rb Tm O O Rb Tm O O Rb Tm O O Rb Tm O O Rb Tm O O Rb Tm O O Rb Tm O O Rb Tm O O Rb Tm O", "substrate_atoms": 64, "positions_from_the_learned_potential_A": [[-1.88, 1.09, 6.85], [-3.76, 0.0, 8.02], [-3.76, 6.51, 10.46], [-1.88, 1.09, 11.62], [-3.76, 0.0, 14.88], [-3.76, 2.17, 16.04], [-3.76, 2.17, 18.47], [-3.76, 0.0, 19.63], [-1.88, 1.09, 22.9], [-3.76, 0.0, 24.05], [-3.76, 0.0, 26.49], [-1.88, 1.09, 27.64], [-3.76, 0.0, 30.91], [-3.76, 2.17, 32.06], [-3.74, 2.15, 34.51], [-3.76, 6.51, 35.73], [-3.76, 4.34, 6.85], [-5.64, 3.26, 8.02], [-5.64, 3.26, 10.46], [-3.76, 4.34, 11.62], [-5.64, 3.26, 14.88], [-5.64, 5.43, 16.04], [-5.64, 5.43, 18.47], [-5.64, 3.26, 19.63], [-3.76, 4.34, 22.9], [-5.64, 3.26, 24.05], [-5.64, 3.26, 26.49], [-3.76, 4.34, 27.64], [-5.64, 3.26, 30.91], [-5.64, 5.43, 32.06], [-5.61, 5.43, 34.5], [-5.62, 3.25, 35.67], [-5.64, 1.09, 6.85], [-0.0, 0.0, 8.02], [-7.52, 6.51, 10.46], [-5.64, 1.09, 11.62], [0.0, 0.0, 14.88], [0.0, 2.17, 16.04], [0.0, 2.17, 18.47], [0.0, 0.0, 19.63], [-5.64, 1.09, 22.9], [0.0, 0.0, 24.05], [0.0, 0.0, 26.49], [-5.64, 1.09, 27.64], [0.0, 0.0, 30.91], [-0.0, 2.17, 32.05], [-0.0, 2.19, 34.48], [-7.52, 6.51, 35.62], [-0.0, 4.34, 6.85], [-1.88, 3.26, 8.02], [-1.88, 3.26, 10.46], [0.0, 4.34, 11.62], [-1.88, 3.26, 14.88], [-1.88, 5.43, 16.04], [-1.88, 5.43, 18.47], [-1.88, 3.26, 19.63], [0.0, 4.34, 22.9], [-1.88, 3.26, 24.05], [-1.88, 3.26, 26.49], [0.0, 4.34, 27.64], [-1.88, 3.26, 30.91], [-1.89, 5.43, 32.06], [-1.91, 5.41, 34.51], [-1.88, 3.25, 35.69], [-0.94, 6.47, 57.57], [-3.21, 4.84, 57.95], [-7.02, 4.84, 57.27], [-5.43, 3.21, 57.15], [-6.89, 4.84, 55.08], [-1.68, 6.47, 54.86], [-5.33, 6.47, 54.83], [-3.86, 4.84, 54.49], [-5.37, 6.44, 52.48], [-0.09, 4.86, 52.18], [-3.84, 4.86, 52.18], [-2.31, 3.28, 51.89], [-3.85, 4.81, 49.92], [-6.08, 6.49, 49.62], [-2.32, 6.49, 49.62], [-0.79, 4.91, 49.33], [-2.33, 6.44, 47.36], [-4.56, 4.86, 47.06], [-0.8, 4.86, 47.06], [-6.79, 3.28, 46.77], [-0.81, 4.81, 44.8], [-3.04, 6.49, 44.5], [-6.79, 6.49, 44.5], [-5.26, 4.91, 44.21], [-6.79, 6.51, 42.21], [-1.46, 4.88, 41.81], [-5.3, 4.88, 41.85], [-3.75, 3.25, 41.61], [-5.23, 4.88, 39.57], [-7.45, 6.51, 38.97], [-3.66, 6.51, 39.35], [-2.22, 4.88, 39.15], [-0.94, 3.22, 57.57], [-3.21, 1.59, 57.95], [-7.02, 1.59, 57.27], [-5.43, 6.47, 57.15], [-6.89, 1.58, 55.08], [-1.68, 3.22, 54.86], [-5.33, 3.21, 54.83], [-3.86, 1.58, 54.49], [-5.37, 3.18, 52.48], [-0.09, 1.6, 52.18], [-3.84, 1.61, 52.18], [-2.31, 0.03, 51.89], [-3.85, 1.56, 49.92], [-6.08, 3.23, 49.62], [-2.32, 3.23, 49.62], [-0.79, 1.65, 49.33], [-2.33, 3.18, 47.36], [-4.56, 1.6, 47.06], [-0.8, 1.61, 47.06], [-6.79, 0.03, 46.77], [-0.81, 1.56, 44.8], [-3.04, 3.23, 44.5], [-6.79, 3.23, 44.5], [-5.26, 1.65, 44.21], [-6.79, 3.25, 42.22], [-1.46, 1.62, 41.81], [-5.31, 1.63, 41.85], [-3.76, 6.51, 41.59], [-5.23, 1.63, 39.57], [-7.44, 3.25, 38.67], [-3.65, 3.25, 39.38], [-2.22, 1.63, 39.15]], "relaxed_positions_A": [[-1.88, 1.09, 6.85], [-3.76, 0.0, 8.02], [-3.76, 6.51, 10.46], [-1.88, 1.09, 11.62], [-3.76, 0.0, 14.88], [-3.76, 2.17, 16.04], [-3.76, 2.17, 18.47], [-3.76, 0.0, 19.63], [-1.88, 1.09, 22.9], [-3.76, 0.0, 24.05], [-3.76, 0.0, 26.49], [-1.88, 1.09, 27.64], [-3.76, 0.0, 30.91], [-3.76, 2.17, 32.08], [-3.74, 2.15, 34.52], [-3.76, 6.51, 35.72], [-3.76, 4.34, 6.85], [-5.64, 3.26, 8.02], [-5.64, 3.26, 10.46], [-3.76, 4.34, 11.62], [-5.64, 3.26, 14.88], [-5.64, 5.43, 16.04], [-5.64, 5.43, 18.47], [-5.64, 3.26, 19.63], [-3.76, 4.34, 22.9], [-5.64, 3.26, 24.05], [-5.64, 3.26, 26.49], [-3.76, 4.34, 27.64], [-5.64, 3.26, 30.91], [-5.63, 5.43, 32.07], [-5.61, 5.43, 34.5], [-5.63, 3.25, 35.66], [-5.64, 1.09, 6.85], [-0.0, 0.0, 8.02], [-7.52, 6.51, 10.46], [-5.64, 1.09, 11.62], [0.0, 0.0, 14.88], [0.0, 2.17, 16.04], [0.0, 2.17, 18.47], [0.0, 0.0, 19.63], [-5.64, 1.09, 22.9], [0.0, 0.0, 24.05], [0.0, 0.0, 26.49], [-5.64, 1.09, 27.64], [0.0, 0.0, 30.91], [-0.0, 2.17, 32.06], [-0.01, 2.19, 34.49], [-7.52, 6.51, 35.61], [-0.0, 4.34, 6.85], [-1.88, 3.26, 8.02], [-1.88, 3.26, 10.46], [0.0, 4.34, 11.62], [-1.88, 3.26, 14.88], [-1.88, 5.43, 16.04], [-1.88, 5.43, 18.47], [-1.88, 3.26, 19.63], [0.0, 4.34, 22.9], [-1.88, 3.26, 24.05], [-1.88, 3.26, 26.49], [0.0, 4.34, 27.64], [-1.88, 3.26, 30.91], [-1.89, 5.43, 32.08], [-1.9, 5.4, 34.52], [-1.88, 3.25, 35.7], [-0.94, 6.47, 57.4], [-3.21, 4.84, 57.77], [-7.02, 4.84, 57.09], [-5.43, 3.21, 56.97], [-6.89, 4.84, 54.9], [-1.67, 6.47, 54.68], [-5.33, 6.47, 54.65], [-3.85, 4.84, 54.31], [-5.37, 6.44, 52.3], [-0.08, 4.86, 52.01], [-3.84, 4.86, 52.0], [-2.31, 3.28, 51.71], [-3.85, 4.81, 49.74], [-6.08, 6.49, 49.45], [-2.32, 6.49, 49.44], [-0.79, 4.91, 49.15], [-2.33, 6.44, 47.18], [-4.56, 4.86, 46.89], [-0.79, 4.86, 46.88], [-6.79, 3.28, 46.59], [-0.8, 4.81, 44.62], [-3.03, 6.49, 44.32], [-6.79, 6.49, 44.32], [-5.26, 4.91, 44.03], [-6.76, 6.51, 42.06], [-1.46, 4.87, 41.75], [-5.3, 4.88, 41.77], [-3.78, 3.25, 41.51], [-5.21, 4.88, 39.5], [-7.45, 6.51, 39.02], [-3.68, 6.51, 39.36], [-2.28, 4.88, 39.06], [-0.94, 3.22, 57.4], [-3.21, 1.59, 57.77], [-7.02, 1.59, 57.09], [-5.43, 6.47, 56.97], [-6.89, 1.58, 54.9], [-1.67, 3.22, 54.68], [-5.33, 3.21, 54.65], [-3.85, 1.58, 54.31], [-5.37, 3.18, 52.3], [-0.08, 1.6, 52.01], [-3.84, 1.61, 52.0], [-2.31, 0.03, 51.71], [-3.85, 1.56, 49.74], [-6.08, 3.23, 49.45], [-2.32, 3.23, 49.44], [-0.79, 1.65, 49.15], [-2.33, 3.18, 47.18], [-4.56, 1.6, 46.89], [-0.79, 1.61, 46.88], [-6.79, 0.03, 46.59], [-0.8, 1.56, 44.62], [-3.03, 3.23, 44.32], [-6.79, 3.23, 44.32], [-5.26, 1.65, 44.03], [-6.76, 3.25, 42.06], [-1.46, 1.63, 41.75], [-5.3, 1.63, 41.77], [-3.78, 6.51, 41.51], [-5.21, 1.63, 39.5], [-7.45, 3.25, 38.78], [-3.68, 3.25, 39.37], [-2.28, 1.63, 39.07]], "largest_force_eV_per_A": 0.033}, "notes_on_the_results": {"warnings": ["In the slab of RbTmO₂, the elements' potentials have shifted from the bulk's by amounts that differ by 0.31 eV, and their mean places its edges."]}, "run_times": ["structure search with the learned potential PET-MAD and D3 (128 atoms): 110 s on 16 vCPUs (AMD EPYC).", "r²SCAN+rVV10 potentials and edges of a bulk crystal in our DFT code, 2 runs (4 to 8 atoms): 5 s each on 16 vCPUs (AMD EPYC).", "HSE06 band edges of a bulk crystal in our DFT code (8 atoms): 9 s on 16 vCPUs (AMD EPYC).", "HSE06 band edges of a bulk crystal in our DFT code (4 atoms): 40 s on 16 vCPUs (AMD EPYC).", "r²SCAN+rVV10 relaxation of a slab in our DFT code, 5 runs (64 to 128 atoms): 34 to 2,714 s each on 16 vCPUs (AMD EPYC, Intel Xeon).", "r²SCAN+rVV10 single point of a slab in our DFT code, 5 runs (64 to 128 atoms): 37 to 908 s each on 16 vCPUs (AMD EPYC, Intel Xeon)."]}